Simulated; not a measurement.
{"title": "Ordered monolayers of R–SH (R = phenyl) on bare AlN(10-10)", "method": "Plane-wave PAW DFT in VASP 6.6.1, at 0 K with no vibrations. rev-vdW-DF2 relaxed the structures, and r²SCAN+rVV10, optB88-vdW and BEEF-vdW are single points on those. The three vdW-DFs use VASP's recommended PAW datasets at 500 eV, and r²SCAN+rVV10 harder ones at 600 eV. The single points have real-space projectors, a dipole correction and on a metal a finer mesh of k-points than the relaxations. Smearing is Gaussian, of 0.15 eV on a metal and otherwise 0.03, and energies are extrapolated to none. At each density, rigid molecules with extended chains were packed from random starts, the learned potential PET-MAD-S with D3 relaxed and varied the best of those, and DFT relaxed the lowest few. The free molecule is the lowest of up to four conformers, with its chain extended. A second search on the potential began from the lowest arrangements of the heads and their protons that it had found with ethyl tails.", "known_errors": "This kind of calculation missed our marks against measured monolayers, each of which was compared at its measured density, or else at the one with the lowest energy per molecule. For 33 layers the change of work function was off by 0.5 to 0.6 eV (69 to 87%, by the functional), mostly too negative, which is about as poor as guessing one value. Only 8 of those were measured from a clean face, and there rev-vdW-DF2 was off by 0.4 eV (56%). The tilts of 22 were off by 23° (109%), mostly too large. The thicknesses of 13 were off by 18%, and the densities of 18 by 19%, both mostly too small. The energies are unchecked. A second, harder search of 55 random layers found a packing over 0.1 eV lower for 3 of them, by up to 0.3 eV (16%). It moved their changes of work function, which depend strongly on the packing, by about 0.14 eV (12%) on average, and by up to 1.6 eV. Finer k-points moved 16 layers' energies by at most 0.02 eV (0.3% on average). The layer is a perfect crystal with at most three molecules in its cell, on a flat face. So small a cell can space the heads unevenly, which overstates a layer's crowding. A real layer has disordered chains, domains and pinholes, and may rebuild the face, as thiolates do on Cu, Ag and Au by binding adatoms. The search started from the stated form of the head, with acidic protons free to move, so another form may be lower. No barrier to forming the layer, or to its falling apart, was calculated. The energies leave out the entropy that a gas loses on binding, and any solvent, so they don't by themselves say which density forms. ", "face": {"name": "bare AlN(10-10)", "made": "The slab was cut from the bulk crystal, with 4 bilayers and a bare, relaxed back. The lowest 2 are held. It keeps the lattice constants of r²SCAN+rVV10, and was relaxed again in each layer's own cell."}, "molecule": {"formula": "C₆H₆S", "smiles": "Sc1ccccc1", "R": "phenyl"}, "equation": "R–SH → RS* + H*", "notation": "* marks what is on the face, and a negative energy is downhill from the clean face and the gas. The H* is on one of the face's anions. A tilt is from the face's normal, and the thickness runs from the clean face's highest atom to each molecule's highest, both other than H, and is averaged over the cell's molecules. The change of work function is that of the vacuum level over the face, against that under the slab. It leaves out band bending.", "layers": [{"molecules_per_nm²": 4.32, "area_per_molecule_Å²": 23.2, "molecules_in_the_cell": 2, "k_points": "2×3", "energy_of_the_equation_per_molecule_eV": {"rev-vdW-DF2": -3.2, "r²SCAN+rVV10": -3.39, "optB88-vdW": -3.38, "BEEF-vdW": -2.85}, "energy_per_area_in_rev-vdW-DF2_eV_per_nm²": -13.8, "change_of_work_function_eV": {"rev-vdW-DF2": -0.28, "r²SCAN+rVV10": -0.23, "optB88-vdW": -0.26, "BEEF-vdW": -0.13}, "tilt_of_each_tail_degrees": [40, 34], "thickness_Å": 5.7, "each_molecule's_bonds_to_the_face_Å": ["S–Al 2.30", "S–Al 2.43, S–Al 2.43"], "packings_relaxed_with_the_potential": 350, "DFT's_other_packings_above_it_eV_per_molecule": [0.05, 0.14]}, {"molecules_per_nm²": 3.24, "area_per_molecule_Å²": 30.9, "molecules_in_the_cell": 1, "k_points": "3×3", "energy_of_the_equation_per_molecule_eV": {"rev-vdW-DF2": -3.35, "r²SCAN+rVV10": -3.54, "optB88-vdW": -3.51, "BEEF-vdW": -3.03}, "energy_per_area_in_rev-vdW-DF2_eV_per_nm²": -10.8, "change_of_work_function_eV": {"rev-vdW-DF2": -0.46, "r²SCAN+rVV10": -0.42, "optB88-vdW": -0.45, "BEEF-vdW": -0.37}, "tilt_of_each_tail_degrees": [51], "thickness_Å": 4.8, "each_molecule's_bonds_to_the_face_Å": ["S–Al 2.41, S–Al 2.55"], "packings_relaxed_with_the_potential": 170, "DFT's_other_packings_above_it_eV_per_molecule": [0.08, 0.08]}, {"molecules_per_nm²": 2.59, "area_per_molecule_Å²": 38.6, "molecules_in_the_cell": 2, "k_points": "2×3", "energy_of_the_equation_per_molecule_eV": {"rev-vdW-DF2": -3.49, "r²SCAN+rVV10": -3.74, "optB88-vdW": -3.64, "BEEF-vdW": -3.0}, "energy_per_area_in_rev-vdW-DF2_eV_per_nm²": -9.1, "change_of_work_function_eV": {"rev-vdW-DF2": -0.64, "r²SCAN+rVV10": -0.61, "optB88-vdW": -0.64, "BEEF-vdW": -0.57}, "tilt_of_each_tail_degrees": [76, 75], "thickness_Å": 3.7, "each_molecule's_bonds_to_the_face_Å": ["C–Al 2.28, S–Al 2.31", "S–Al 2.34"], "packings_relaxed_with_the_potential": 352, "DFT's_other_packings_above_it_eV_per_molecule": [0.0, 0.1]}], "between_the_densities": {"molecules_per_nm²_with_the_lowest_energy_per_molecule": {"rev-vdW-DF2": 2.59, "r²SCAN+rVV10": 2.59, "optB88-vdW": 2.59, "BEEF-vdW": 3.24}, "one_density_is_within_0.05_eV_of_the_lowest_in_every_method": true, "energy_of_each_added_molecule_eV": {"from 2.59 to 3.24 per nm²": {"rev-vdW-DF2": -2.8, "r²SCAN+rVV10": -2.7, "optB88-vdW": -3.0, "BEEF-vdW": -3.2}, "from 3.24 to 4.32 per nm²": {"rev-vdW-DF2": -2.7, "r²SCAN+rVV10": -3.0, "optB88-vdW": -3.0, "BEEF-vdW": -2.3}}, "note": "An added molecule's energy is a small difference between two layers, which magnifies their errors several times."}, "structure_of_one_layer": {"molecules_per_nm²": 4.32, "cell_Å": [[-7.818, 1.462, 0.0], [-0.395, -5.849, 0.0], [0.0, 0.0, 36.0]], "atoms_Å": ["Al -1.43 -0.61 1.20 held", "N -2.65 -4.92 1.00 held", "Al -1.56 -3.67 1.76 held", "N -2.45 -2.00 1.84 held", "Al -0.40 -5.83 3.68 held", "N -1.29 -4.17 3.64 held", "Al -0.20 -2.92 4.51 held", "N -1.09 -1.24 4.53 held", "Al -6.85 -3.64 6.35", "N -7.74 -1.96 6.36", "Al -1.57 -3.66 7.26", "N -2.47 -2.00 7.22", "Al -7.87 1.47 9.08", "N -1.30 -4.15 9.10", "Al -0.27 -2.80 10.01", "N -3.81 -2.77 9.92", "Al -6.91 -3.54 1.20 held", "N -7.73 -1.99 1.00 held", "Al -6.64 -0.75 1.76 held", "N -7.53 0.93 1.84 held", "Al -5.49 -2.90 3.68 held", "N -6.37 -1.24 3.64 held", "Al -5.28 0.00 4.51 held", "N -6.57 -4.17 4.53 held", "Al -4.12 -2.18 6.34", "N -5.02 -0.51 6.32", "Al -6.65 -0.71 7.27", "N -7.53 0.98 7.26", "Al -5.49 -2.89 9.05", "N -6.36 -1.23 9.12", "Al -5.22 0.05 9.91", "N -1.12 -1.21 9.88", "Al -4.17 -2.07 1.20 held", "N -4.99 -0.53 1.00 held", "Al -3.90 0.72 1.76 held", "N -5.19 -3.46 1.84 held", "Al -2.75 -1.44 3.68 held", "N -3.64 0.22 3.64 held", "Al -2.94 -4.38 4.51 held", "N -3.83 -2.71 4.53 held", "Al -1.37 -0.73 6.35", "N -2.65 -4.90 6.32", "Al -4.31 -5.11 7.18", "N -5.20 -3.43 7.26", "Al -2.69 -1.47 9.02", "N -3.64 0.17 8.93", "Al -2.96 -4.49 9.92", "N -6.56 -4.19 9.92", "S 0.12 -3.61 12.14", "C -0.33 -2.48 13.43", "C -0.23 -2.95 14.75", "C -0.56 -2.12 15.83", "C -1.01 -0.82 15.60", "C -1.11 -0.35 14.29", "C -0.77 -1.17 13.21", "H 0.13 -3.97 14.93", "H -0.48 -2.51 16.85", "H -1.28 -0.17 16.44", "H -1.45 0.67 14.10", "H -0.86 -0.80 12.18", "S -4.06 -5.63 11.77", "C -4.49 -4.60 13.15", "C -5.45 -5.04 14.07", "C -5.68 -4.30 15.23", "C -4.97 -3.12 15.47", "C -4.03 -2.68 14.55", "C -3.78 -3.42 13.39", "H -6.00 -5.97 13.89", "H -6.43 -4.65 15.94", "H -5.16 -2.54 16.38", "H -3.46 -1.76 14.72", "H -2.98 -3.09 12.71", "H -3.95 -2.46 10.89", "H -6.70 -3.89 10.91"]}, "run_times": ["rev-vdW-DF2 relaxation of a molecule in VASP, with the learned potential PET-MAD-S choosing the steps (13 atoms): 258 s on 32 vCPUs (AMD EPYC).", "single points of a molecule in VASP, in rev-vdW-DF2, optB88-vdW, BEEF-vdW (13 atoms): 193 s on 32 vCPUs (AMD EPYC).", "single points of a molecule in VASP, in r²SCAN+rVV10 (13 atoms): 223 s on 32 vCPUs (AMD EPYC).", "search over packings with the learned potential PET-MAD-S and D3, 12 runs (66 to 106 atoms): 294 to 718 s each on 32 vCPUs (AMD EPYC, Intel Xeon).", "rev-vdW-DF2 relaxation in VASP, with the learned potential PET-MAD-S choosing the steps, 9 runs (74 to 106 atoms): 245 to 554 s each on 32 vCPUs (AMD EPYC, Intel Xeon).", "rev-vdW-DF2 relaxation in VASP, with the learned potential PET-MAD-S choosing the steps, 9 runs (32 to 48 atoms): 241 to 737 s each on 16 vCPUs (AMD EPYC, Intel Xeon).", "single points in VASP, in rev-vdW-DF2, optB88-vdW, BEEF-vdW, 3 runs (74 to 106 atoms): 283 to 1,172 s each on 32 vCPUs (AMD EPYC).", "single points in VASP, in r²SCAN+rVV10, 6 runs (32 to 106 atoms): 230 to 930 s each on 32 vCPUs (AMD EPYC, Intel Xeon).", "single points in VASP, in rev-vdW-DF2, with spin, 2 runs (74 to 106 atoms): 222 to 437 s each on 32 vCPUs (AMD EPYC).", "single points in VASP, in rev-vdW-DF2, optB88-vdW, BEEF-vdW, 3 runs (32 to 48 atoms): 305 to 432 s each on 16 vCPUs (AMD EPYC).", "search over packings with the learned potential PET-MAD-S and D3, 6 runs (41 to 45 atoms): 108 to 207 s each on 16 vCPUs (AMD EPYC, Intel Xeon).", "single points in VASP, in rev-vdW-DF2, with spin (45 atoms): 265 s on 16 vCPUs (AMD EPYC)."]}